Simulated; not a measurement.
{"property": "segregation of a dopant, solute or vacancy to a planar fault", "host": "SiC", "host_structure": "zinc-blende", "fault": "coherent twin boundary on (1 1 1)", "guest": "S on a site of Si, neutral", "series": ["Guests on sites of Si at the coherent twin boundary on (1 1 1) in zinc-blende SiC"], "definition": "A segregation energy is that of the cell with the guest at a site, less that with it at the reference, 8.5 Å from the fault's middle. A negative one means that the fault binds the guest. The twin is a rotated one, which keeps the crystal's polarity. The record is for this charge alone, which needn't be the stable one.", "method": "r²SCAN, with plane waves and PAW, in a fixed periodic cell of 336 sites, in which the faults lie 18 Å apart and the guest 10.7 Å from its images. The learned potential PET-MAD, which knows no charge, relaxed 24 starts, with the guest or its neighbours pushed off each site. r²SCAN relaxed every atom, from each ideal site, and from six pushes of the guest or a neighbour, shaken and without symmetry. The plane waves faded out smoothly about a cutoff of 390 eV, with Gaussian smearing of 0.01 eV, and energies are taken to zero width. The k-mesh was 2×2×1, shifted off Γ. The DFT code's search for lower electronic states ran on each final structure, and included magnetic ones. HSE06 and PBEsol repeated the main sites as single points on r²SCAN's structures, at 390 and 390 eV. The structures were scaled by 1.000 for PBEsol, which brings the pure host to that functional's own volume. There is no spin–orbit coupling, and no vibration or temperature. Neighbours are listed out to 2.30 Å, or to 1.22 times the nearest one's distance if that is more.", "known_errors": "No segregation energy has been checked against a measurement. Wider or longer cells moved ten guests' energies by 0.003 eV (3%) on average, and at most by 0.019. A search with about three times the starts, and harder shakes, changed one of 32 cases drawn at random by over 0.01 eV: an interstitial H, by 0.08. None of those guests had a lone pair.", "doubts": ["Some of these results are doubtful; see the notes after them."], "segregation_energy_on_the_site_nearest_the_fault's_middle_eV": {"r2SCAN": 0.104, "HSE06": 0.069, "PBEsol": 0.154}, "agreement": "The methods agree on the sign. They span 0.085, or 78% of their mean size.", "lowest_site_near_the_fault": {"height_ang": -3.47, "segregation_energy_eV": {"r2SCAN": 0.01, "HSE06": 0.002, "PBEsol": 0.027}}, "sites": [{"height_ang": -0.95, "segregation_energy_eV": {"r2SCAN": 0.104, "HSE06": 0.069, "PBEsol": 0.154}, "r2SCAN": {"without_the_guest": {"stacking": "hexagonal", "neighbours_ang": "3 C at 1.888, 1 C at 1.893", "bader_charge_e": 2.88}, "neighbours_ang": "1 C at 1.789, 2 C at 1.803", "move_off_the_site_ang": 0.59, "bader_charge_e": 0.12, "gap_on_a_mesh_that_misses_the_band_edges_eV": 0.94}}, {"height_ang": 1.57, "segregation_energy_eV": {"r2SCAN": 0.054, "HSE06": 0.008, "PBEsol": 0.068}, "r2SCAN": {"without_the_guest": {"stacking": "cubic", "neighbours_ang": "4 C at 1.885", "bader_charge_e": 2.9}, "neighbours_ang": "3 C at 1.807", "move_off_the_site_ang": 0.25, "bader_charge_e": 0.26, "gap_on_a_mesh_that_misses_the_band_edges_eV": 0.43}}, {"height_ang": -3.47, "segregation_energy_eV": {"r2SCAN": 0.01, "HSE06": 0.002, "PBEsol": 0.027}, "r2SCAN": {"without_the_guest": {"stacking": "cubic", "neighbours_ang": "4 C at 1.886", "bader_charge_e": 2.89}, "neighbours_ang": "3 C at 1.806", "move_off_the_site_ang": 0.54, "bader_charge_e": 0.12, "gap_on_a_mesh_that_misses_the_band_edges_eV": 0.98}}, {"height_ang": 4.09, "segregation_energy_eV": {"r2SCAN": 0.035}, "r2SCAN": {"without_the_guest": {"stacking": "cubic", "neighbours_ang": "4 C at 1.886", "bader_charge_e": 2.89}, "neighbours_ang": "3 C at 1.803", "move_off_the_site_ang": 0.54, "bader_charge_e": 0.12, "gap_on_a_mesh_that_misses_the_band_edges_eV": 0.91}}, {"height_ang": 6.6, "segregation_energy_eV": {"r2SCAN": 0.007}, "r2SCAN": {"without_the_guest": {"stacking": "cubic", "neighbours_ang": "4 C at 1.886", "bader_charge_e": 2.89}, "neighbours_ang": "3 C at 1.802", "move_off_the_site_ang": 0.53, "bader_charge_e": 0.12, "gap_on_a_mesh_that_misses_the_band_edges_eV": 0.91}}, {"height_ang": -8.5, "role": "the reference", "stands_at_eV": 0.0, "r2SCAN": {"without_the_guest": {"stacking": "cubic", "neighbours_ang": "4 C at 1.886", "bader_charge_e": 2.89}, "neighbours_ang": "3 C at 1.801", "move_off_the_site_ang": 0.53, "bader_charge_e": 0.12, "gap_on_a_mesh_that_misses_the_band_edges_eV": 0.92}}], "change_in_the_fault's_energy_for_each_percent_of_those_sites_mJ_per_m2": {"about": "It's an estimate for dilute guests spread at random, with no segregation. One part sums the energies on the 4 atomic planes of Si nearest the fault, and is uncertain by about 0.5, from the reference alone. The other is from the fault's own stress, as each per cent changes the lattice by +0.028%, taken as alike along all axes.", "r2SCAN": 4.1, "its_parts": {"from_the_sites": 4.0, "from_the_lattice": 0.2}}, "relaxation_volume_at_the_reference_from_the_cell's_pressure_r2SCAN_ang3": 1.8, "clean_fault_r2SCAN": {"energy_mJ_per_m2": -2.4, "expansion_along_the_normal_ang": 0.007, "volume_for_each_site_ang3": 10.34}, "perfect_crystal_r2SCAN": {"space_group": "F-43m (216)", "unstrained_cell_to_which_the_indices_refer": {"a_ang": 4.356, "b_ang": 4.356, "c_ang": 4.356, "alpha": 90.0, "beta": 90.0, "gamma": 90.0}, "bulk_modulus_at_fixed_shape_and_sites_GPa": 227, "unstrained_gap_eV": 1.72}, "structures_r2SCAN": {"about": "The atoms are those nearest the guest, in Å from it, with z along the fault's normal.", "cell_ang": [[9.241, -5.336, 0.0], [0.0, 10.671, 0.0], [0.0, 0.0, 35.227]], "at_a_height_of_-0.95_ang": ["S 0.000 0.000 0.000", "C 0.433 0.250 1.718", "C 0.458 -1.539 -0.819", "C -1.104 1.166 -0.819", "C 2.134 1.232 -0.860", "Si -1.098 -2.412 -0.173", "Si -2.638 0.255 -0.173", "Si -1.116 1.173 2.362", "Si 0.458 -1.553 2.362", "C -2.612 -1.508 -0.827", "Si 2.054 -2.371 -0.177", "Si -1.027 2.965 -0.177", "Si 0.509 -1.472 -2.730", "Si -1.021 1.176 -2.730", "C -1.076 -2.412 1.715", "C -2.627 0.275 1.715", "Si 2.037 1.176 2.278"], "at_the_reference": ["S 0.000 0.000 0.000", "C 0.402 -1.564 -0.798", "C -1.153 1.130 -0.798", "C 0.394 0.228 1.744", "C 2.065 1.192 -0.844", "Si -1.155 -2.442 -0.158", "Si -2.692 0.221 -0.158", "Si -1.164 -0.672 2.350", "Si 1.994 -0.647 2.326", "Si 0.437 2.050 2.326", "Si 0.452 -1.505 -2.714", "Si 2.002 -2.409 -0.172", "Si -1.077 1.144 -2.714", "Si -1.085 2.938 -0.172", "C -2.666 -1.539 -0.811", "C -1.126 -2.441 1.723", "C -2.677 0.246 1.723"]}, "notes_on_the_results": {"doubts": ["The lowest form found isn't the same at every site, so a lower one may have been missed at some."]}, "run_times": ["r²SCAN relaxation of the perfect crystal, in the DFT code (2 atoms): 8 s on 8 vCPUs (AMD EPYC).", "r²SCAN relaxation of a fault, with single points of it and of the perfect crystal, in the DFT code (28 atoms): 40 s on 16 vCPUs (AMD EPYC).", "a search of a guest's sites and forms on the learned potential PET-MAD (336 atoms): 206 s on 16 vCPUs (AMD EPYC).", "r²SCAN runs of the wide cell without a guest, in the DFT code, 2 runs (336 atoms): 32 to 84 s each on 16 vCPUs (AMD EPYC, AMD EPYC 9755).", "r²SCAN relaxation and single point of a guest at one site, in the DFT code, 42 runs (336 atoms): 256 to 1,401 s each on 16 vCPUs (AMD EPYC, Intel Xeon).", "HSE06 single points on r²SCAN's structures, in the DFT code (336 atoms): 2,880 s on 32 vCPUs (AMD EPYC 9755).", "PBEsol search for the perfect crystal's volume, in the DFT code (2 atoms): 3 s on 8 vCPUs (AMD EPYC).", "PBEsol single points on r²SCAN's structures, in the DFT code, 4 runs (336 atoms): 202 to 364 s each on 16 vCPUs (Intel Xeon, Intel Xeon 6975P-C)."]}